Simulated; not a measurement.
{"formula": "Ba2Ta6O15(SeO3)2", "space_group": "C2/m", "property": "infrared spectrum", "method": {"name": "r²SCAN, from the harmonic vibrations at Γ and the Born charges", "program": "dft", "known_error": "In our tests of r²SCAN on 200 measured infrared and Raman lines of 41 crystals, half of the frequencies were within 1.6% and nine in ten within 7%, soft ones worst, but no intensity was compared with a measurement."}, "notes": ["By symmetry, the optical modes are 26Ag + 19Bg, seen in Raman spectra alone; and 18Au + 27Bu, seen in infrared spectra alone.", "Only a few kinds of bond are examined in naming a mode's motion, so it may also stretch others.", "The lines are at their harmonic, transverse frequencies. Stability away from Γ wasn't calculated. Intensities are areas, averaged over directions and for a mole of the formula as it's written. A relative one has the largest as 100, and is null where symmetry forbids the line. Brackets give the direction of the field that is absorbed. Only the main shares of the kinetic energy are given.", "The values leave out spin–orbit coupling.", "The remaining notes are on the crystal's structure and ground state.", "In a wide-gap oxide of Ti, V, Nb, Ta, Mo or W, the gap in r²SCAN is typically 0 to 15% below the measured edge of absorption, by our tests.", "With spin–orbit coupling a gap in r²SCAN is usually too narrow, so it needn't be nearer the real one than the gap without."], "caution": "Some of these results are doubtful; see the notes after them.", "values": {"infrared_active_lines": 45, "strongest_line_cm-1": 621, "its_intensity_km_per_mol": 8219, "total_intensity_km_per_mol": 48394, "highest_polar_longitudinal_frequency_cm-1": 1013, "lines": [{"frequency_cm-1": 51, "symmetry": "Bg", "relative_intensity": null, "raman_active": true, "kinetic_energy": "O 69%, Ta 24%"}, {"frequency_cm-1": 67, "symmetry": "Bg", "relative_intensity": null, "raman_active": true, "kinetic_energy": "Ta 78%, O 21%"}, {"frequency_cm-1": 69, "symmetry": "Ag", "relative_intensity": null, "raman_active": true, "kinetic_energy": "Ba 85%"}, {"frequency_cm-1": 79, "symmetry": "Bu (⊥ b)", "relative_intensity": 1, "raman_active": false, "kinetic_energy": "Ba 68%, Ta 27%"}, {"frequency_cm-1": 82, "symmetry": "Bg", "relative_intensity": null, "raman_active": true, "kinetic_energy": "Ba 68%, O 17%"}, {"frequency_cm-1": 86, "symmetry": "Au (∥ b)", "relative_intensity": 0, "raman_active": false, "kinetic_energy": "O 91%"}, {"frequency_cm-1": 87, "symmetry": "Ag", "relative_intensity": null, "raman_active": true, "kinetic_energy": "Ta 51%, Ba 40%"}, {"frequency_cm-1": 88, "symmetry": "Bu (⊥ b)", "relative_intensity": 0, "raman_active": false, "kinetic_energy": "Ba 71%, Ta 22%"}, {"frequency_cm-1": 92, "symmetry": "Au (∥ b)", "relative_intensity": 0, "raman_active": false, "kinetic_energy": "Ba 72%, Ta 18%"}, {"frequency_cm-1": 99, "symmetry": "Ag", "relative_intensity": null, "raman_active": true, "kinetic_energy": "Ta 57%, O 23%, Ba 16%"}, {"frequency_cm-1": 116, "symmetry": "Bu (⊥ b)", "relative_intensity": 11, "raman_active": false, "kinetic_energy": "Ta 40%, O 40%"}, {"frequency_cm-1": 117, "symmetry": "Bg", "relative_intensity": null, "raman_active": true, "kinetic_energy": "O 37%, Se 29%, Ta 20%"}, {"frequency_cm-1": 119, "symmetry": "Ag", "relative_intensity": null, "raman_active": true, "kinetic_energy": "Ta 37%, Ba 33%, O 19%"}, {"frequency_cm-1": 119, "symmetry": "Au (∥ b)", "relative_intensity": 0, "raman_active": false, "kinetic_energy": "O 49%, Ta 31%, Se 19%"}, {"frequency_cm-1": 124, "symmetry": "Bu (⊥ b)", "relative_intensity": 2, "raman_active": false, "kinetic_energy": "O 36%, Se 30%, Ta 25%"}, {"frequency_cm-1": 129, "symmetry": "Au (∥ b)", "relative_intensity": 2, "raman_active": false, "kinetic_energy": "O 63%, Se 26%"}, {"frequency_cm-1": 133, "symmetry": "Bu (⊥ b)", "relative_intensity": 10, "raman_active": false, "kinetic_energy": "Se 37%, Ta 34%, O 24%"}, {"frequency_cm-1": 134, "symmetry": "Ag", "relative_intensity": null, "raman_active": true, "kinetic_energy": "O 48%, Ba 19%, Ta 17%"}, {"frequency_cm-1": 137, "symmetry": "Bg", "relative_intensity": null, "raman_active": true, "kinetic_energy": "O 74%"}, {"frequency_cm-1": 140, "symmetry": "Ag", "relative_intensity": null, "raman_active": true, "kinetic_energy": "Se 61%, O 30%"}, {"frequency_cm-1": 145, "symmetry": "Bg", "relative_intensity": null, "raman_active": true, "kinetic_energy": "O 85%"}, {"frequency_cm-1": 149, "symmetry": "Au (∥ b)", "relative_intensity": 9, "raman_active": false, "kinetic_energy": "O 65%, Ta 30%"}, {"frequency_cm-1": 150, "symmetry": "Bu (⊥ b)", "relative_intensity": 5, "raman_active": false, "kinetic_energy": "Ta 44%, O 39%, Se 16%"}, {"frequency_cm-1": 162, "symmetry": "Ag", "relative_intensity": null, "raman_active": true, "kinetic_energy": "Ta 47%, O 31%, Se 21%"}, {"frequency_cm-1": 164, "symmetry": "Bg", "relative_intensity": null, "raman_active": true, "kinetic_energy": "O 76%, Ta 16%"}, {"frequency_cm-1": 172, "symmetry": "Bu (⊥ b)", "relative_intensity": 3, "raman_active": false, "kinetic_energy": "Ta 59%, Se 24%, O 17%"}, {"frequency_cm-1": 185, "symmetry": "Au (∥ b)", "relative_intensity": 38, "raman_active": false, "kinetic_energy": "O 84%"}, {"frequency_cm-1": 188, "symmetry": "Ag", "relative_intensity": null, "raman_active": true, "kinetic_energy": "Ta 53%, O 30%"}, {"frequency_cm-1": 192, "symmetry": "Au (∥ b)", "relative_intensity": 13, "raman_active": false, "kinetic_energy": "O 72%, Ta 26%"}, {"frequency_cm-1": 205, "symmetry": "Bg", "relative_intensity": null, "raman_active": true, "kinetic_energy": "O 77%, Ta 22%"}, {"frequency_cm-1": 206, "symmetry": "Ag", "relative_intensity": null, "raman_active": true, "kinetic_energy": "Ta 92%"}, {"frequency_cm-1": 209, "symmetry": "Bu (⊥ b)", "relative_intensity": 43, "raman_active": false, "kinetic_energy": "O 64%, Ta 35%"}, {"frequency_cm-1": 225, "symmetry": "Bg", "relative_intensity": null, "raman_active": true, "kinetic_energy": "O 57%, Ta 41%"}, {"frequency_cm-1": 228, "symmetry": "Au (∥ b)", "relative_intensity": 2, "raman_active": false, "kinetic_energy": "O 71%, Ta 25%"}, {"frequency_cm-1": 230, "symmetry": "Ag", "relative_intensity": null, "raman_active": true, "kinetic_energy": "O 62%, Ta 36%"}, {"frequency_cm-1": 234, "symmetry": "Bu (⊥ b)", "relative_intensity": 10, "raman_active": false, "kinetic_energy": "Ta 71%, O 28%"}, {"frequency_cm-1": 238, "symmetry": "Bu (⊥ b)", "relative_intensity": 0, "raman_active": false, "kinetic_energy": "O 70%, Ta 30%"}, {"frequency_cm-1": 248, "symmetry": "Au (∥ b)", "relative_intensity": 8, "raman_active": false, "kinetic_energy": "O 89%"}, {"frequency_cm-1": 251, "symmetry": "Bg", "relative_intensity": null, "raman_active": true, "kinetic_energy": "Ta 65%, O 34%"}, {"frequency_cm-1": 255, "symmetry": "Ag", "relative_intensity": null, "raman_active": true, "kinetic_energy": "Ta 77%, O 22%"}, {"frequency_cm-1": 262, "symmetry": "Ag", "relative_intensity": null, "raman_active": true, "kinetic_energy": "Ta 46%, O 45%"}, {"frequency_cm-1": 265, "symmetry": "Bg", "relative_intensity": null, "raman_active": true, "kinetic_energy": "O 93%"}, {"frequency_cm-1": 265, "symmetry": "Au (∥ b)", "relative_intensity": 0, "raman_active": false, "kinetic_energy": "Ta 54%, O 43%"}, {"frequency_cm-1": 270, "symmetry": "Bu (⊥ b)", "relative_intensity": 5, "raman_active": false, "kinetic_energy": "O 80%"}, {"frequency_cm-1": 285, "symmetry": "Bu (⊥ b)", "relative_intensity": 12, "raman_active": false, "kinetic_energy": "O 65%, Ta 35%"}, {"frequency_cm-1": 292, "symmetry": "Au (∥ b)", "relative_intensity": 0, "raman_active": false, "kinetic_energy": "O 96%"}, {"frequency_cm-1": 296, "symmetry": "Bg", "relative_intensity": null, "raman_active": true, "kinetic_energy": "O 94%"}, {"frequency_cm-1": 301, "symmetry": "Bu (⊥ b)", "relative_intensity": 29, "raman_active": false, "kinetic_energy": "O 86%"}, {"frequency_cm-1": 312, "symmetry": "Bu (⊥ b)", "relative_intensity": 1, "raman_active": false, "kinetic_energy": "O 89%"}, {"frequency_cm-1": 316, "symmetry": "Ag", "relative_intensity": null, "raman_active": true, "kinetic_energy": "O 88%"}, {"frequency_cm-1": 332, "symmetry": "Ag", "relative_intensity": null, "raman_active": true, "kinetic_energy": "O 74%, Ta 25%"}, {"frequency_cm-1": 345, "symmetry": "Au (∥ b)", "relative_intensity": 0, "raman_active": false, "kinetic_energy": "O 96%"}, {"frequency_cm-1": 349, "symmetry": "Bg", "relative_intensity": null, "raman_active": true, "kinetic_energy": "O 98%"}, {"frequency_cm-1": 371, "symmetry": "Ag", "relative_intensity": null, "raman_active": true, "kinetic_energy": "O 81%, Ta 18%"}, {"frequency_cm-1": 375, "symmetry": "Bu (⊥ b)", "relative_intensity": 1, "raman_active": false, "kinetic_energy": "O 94%"}, {"frequency_cm-1": 380, "symmetry": "Bu (⊥ b)", "relative_intensity": 0, "raman_active": false, "kinetic_energy": "O 97%"}, {"frequency_cm-1": 382, "symmetry": "Ag", "relative_intensity": null, "raman_active": true, "kinetic_energy": "O 97%"}, {"frequency_cm-1": 388, "symmetry": "Au (∥ b)", "relative_intensity": 0, "raman_active": false, "kinetic_energy": "O 98%"}, {"frequency_cm-1": 389, "symmetry": "Ag", "relative_intensity": null, "raman_active": true, "kinetic_energy": "O 95%"}, {"frequency_cm-1": 392, "symmetry": "Bu (⊥ b)", "relative_intensity": 10, "raman_active": false, "kinetic_energy": "O 89%"}, {"frequency_cm-1": 393, "symmetry": "Bg", "relative_intensity": null, "raman_active": true, "kinetic_energy": "O 96%"}, {"frequency_cm-1": 416, "symmetry": "Au (∥ b)", "relative_intensity": 2, "raman_active": false, "kinetic_energy": "O 94%"}, {"frequency_cm-1": 425, "symmetry": "Bg", "relative_intensity": null, "raman_active": true, "kinetic_energy": "O 96%"}, {"frequency_cm-1": 426, "symmetry": "Au (∥ b)", "relative_intensity": 16, "raman_active": false, "kinetic_energy": "O 85%, Ta 15%"}, {"frequency_cm-1": 431, "symmetry": "Ag", "relative_intensity": null, "raman_active": true, "kinetic_energy": "O 93%"}, {"frequency_cm-1": 440, "symmetry": "Bu (⊥ b)", "relative_intensity": 2, "raman_active": false, "kinetic_energy": "O 93%"}, {"frequency_cm-1": 520, "symmetry": "Bg", "relative_intensity": null, "raman_active": true, "kinetic_energy": "O 100%"}, {"frequency_cm-1": 521, "symmetry": "Bu (⊥ b)", "relative_intensity": 46, "raman_active": false, "kinetic_energy": "O 95%"}, {"frequency_cm-1": 534, "symmetry": "Bu (⊥ b)", "relative_intensity": 13, "raman_active": false, "kinetic_energy": "O 86%"}, {"frequency_cm-1": 555, "symmetry": "Ag", "relative_intensity": null, "raman_active": true, "kinetic_energy": "O 87%"}, {"frequency_cm-1": 590, "symmetry": "Bu (⊥ b)", "relative_intensity": 96, "raman_active": false, "kinetic_energy": "O 98%"}, {"frequency_cm-1": 620, "symmetry": "Bg", "relative_intensity": null, "raman_active": true, "kinetic_energy": "O 97%"}, {"frequency_cm-1": 621, "symmetry": "Au (∥ b)", "relative_intensity": 100, "raman_active": false, "kinetic_energy": "O 98%"}, {"frequency_cm-1": 622, "symmetry": "Ag", "relative_intensity": null, "raman_active": true, "kinetic_energy": "O 97%"}, {"frequency_cm-1": 631, "symmetry": "Ag", "relative_intensity": null, "raman_active": true, "kinetic_energy": "O 97%"}, {"frequency_cm-1": 653, "symmetry": "Au (∥ b)", "relative_intensity": 18, "raman_active": false, "kinetic_energy": "O 88%", "motion": "stretches Se–O"}, {"frequency_cm-1": 658, "symmetry": "Bg", "relative_intensity": null, "raman_active": true, "kinetic_energy": "O 89%", "motion": "stretches Se–O"}, {"frequency_cm-1": 666, "symmetry": "Bu (⊥ b)", "relative_intensity": 24, "raman_active": false, "kinetic_energy": "O 94%"}, {"frequency_cm-1": 678, "symmetry": "Ag", "relative_intensity": null, "raman_active": true, "kinetic_energy": "O 91%"}, {"frequency_cm-1": 692, "symmetry": "Au (∥ b)", "relative_intensity": 5, "raman_active": false, "kinetic_energy": "O 91%"}, {"frequency_cm-1": 694, "symmetry": "Bg", "relative_intensity": null, "raman_active": true, "kinetic_energy": "O 90%"}, {"frequency_cm-1": 694, "symmetry": "Ag", "relative_intensity": null, "raman_active": true, "kinetic_energy": "O 90%", "motion": "stretches Se–O"}, {"frequency_cm-1": 707, "symmetry": "Bu (⊥ b)", "relative_intensity": 4, "raman_active": false, "kinetic_energy": "O 87%", "motion": "stretches Se–O"}, {"frequency_cm-1": 786, "symmetry": "Bu (⊥ b)", "relative_intensity": 0, "raman_active": false, "kinetic_energy": "O 91%", "motion": "stretches Se–O"}, {"frequency_cm-1": 788, "symmetry": "Ag", "relative_intensity": null, "raman_active": true, "kinetic_energy": "O 91%", "motion": "stretches Se–O"}, {"frequency_cm-1": 864, "symmetry": "Bu (⊥ b)", "relative_intensity": 35, "raman_active": false, "kinetic_energy": "O 98%"}, {"frequency_cm-1": 929, "symmetry": "Bu (⊥ b)", "relative_intensity": 7, "raman_active": false, "kinetic_energy": "O 98%"}, {"frequency_cm-1": 944, "symmetry": "Ag", "relative_intensity": null, "raman_active": true, "kinetic_energy": "O 97%"}, {"frequency_cm-1": 995, "symmetry": "Ag", "relative_intensity": null, "raman_active": true, "kinetic_energy": "O 98%"}, {"frequency_cm-1": 1009, "symmetry": "Bu (⊥ b)", "relative_intensity": 2, "raman_active": false, "kinetic_energy": "O 98%"}]}, "structure": {"cell": {"a": 16.606, "b": 5.667, "c": 9.633, "beta": 97.18}, "sites": [["Ba", "4i", 0.1355, 0, 0.5338], ["Ta", "4i", 0.0996, 0, 0.9188], ["Ta", "4i", 0.3215, 0, 0.83], ["Ta", "4i", 0.4818, 0, 0.3334], ["Se", "4i", 0.2729, 0, 0.2692], ["O", "2a", 0, 0, 0], ["O", "4h", 0, 0.2799, 0.5], ["O", "4i", 0.2073, 0, 0.842], ["O", "4i", 0.3548, 0, 0.396], ["O", "4i", 0.4136, 0, 0.7164], ["O", "8j", 0.0632, 0.2403, 0.7783], ["O", "8j", 0.1458, 0.2502, 0.0519], ["O", "8j", 0.2201, 0.229, 0.333]], "relaxed_in": "r²SCAN", "starting_structure": "a guess, made by putting other elements into another crystal's structure, and relaxing or resizing it with learned potentials"}, "ground_state": {"method": "r²SCAN", "program": "dft", "energy_above_hull_meV_per_atom": 0, "magnetic_order": "none"}, "notes_on_the_results": {"notes": ["The second strongest line, at 590 cm⁻¹, is 96% as strong as the strongest, so a small error could make them change places.", "The Born charges, as means over directions and each element's atoms, are 2.81 for Ba, 7.38 for Ta, 2.75 for Se and −2.64 for O. A line's dipole needn't follow from the mean Born charges, since their principal values run from 5.38 to 8.88 for Ta, from 1.49 to 3.54 for Se and from −7.29 to −1.04 for O."]}, "run_times": {"this_property": ["r²SCAN DFPT Γ-point phonons, permittivity and Born charges with their ground state (31 atoms, 24 k-points, further k-points of its own for the field's response): 2.0 min on 16 vCPUs (Intel Xeon)."]}}